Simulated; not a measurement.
{"series": "Ordered monolayers: R–COOH → RCOO* + ½ H₂; bare Mo(110); 2.38 molecules per nm²", "what_changes": "the tail", "about": "These values are gathered from the members' own records, and the series may have further members that aren't given here. A pair of members is compared in the methods that have both. The methods disagree on it if two put it in opposite orders, each by more than any stated margin, and it's otherwise too close to tell if one is within that margin. Signs are counted likewise. A percentage is null where the mean size is within the margin. Agreement between methods doesn't show that they're right.", "quantities": [{"quantity": "the energy of the equation, per molecule, in eV", "methods_and_checks": ["Plane-wave PAW DFT in VASP 6.6.1, at 0 K with no vibrations. rev-vdW-DF2 relaxed the structures, and r²SCAN+rVV10, optB88-vdW and BEEF-vdW are single points on those. These calculations missed our marks against measured monolayers, as their changes of work function are off by 69 to 87%, mostly too negative, and their energies are unchecked. A second, harder search of 55 random layers found a packing over 0.1 eV lower for 3 of them, by up to 0.3 eV (16%). It moved their changes of work function, which depend strongly on the packing, by about 0.14 eV (12%) on average, and by up to 1.6 eV."], "members": [{"member": "R = 1H,1H,2H,2H-perfluorohexyl", "note": "A carboxylate has bent over, and binds through its carbon too, with two single C–O bonds. Its dipole is unlike the upright form's.", "rev-vdW-DF2": -2.78, "r²SCAN+rVV10": -2.97, "optB88-vdW": -3.05, "BEEF-vdW": -2.3}, {"member": "R = 1H,1H,2H,2H-perfluorodecyl", "note": "A carboxylate has bent over, and binds through its carbon too, with two single C–O bonds. Its dipole is unlike the upright form's.", "rev-vdW-DF2": -3.01, "r²SCAN+rVV10": -3.25, "optB88-vdW": -3.47, "BEEF-vdW": -2.67}], "agreement": {"margin": 0.1, "all methods": {"on_each_member's_sign": {"agree": 2, "disagree": 0}, "on_each_pair's_order": {"agree": 1, "disagree": 0}}, "r²SCAN+rVV10 against rev-vdW-DF2": {"on_each_member's_sign": {"agree": 2, "disagree": 0}, "on_each_pair's_order": {"agree": 1, "disagree": 0}, "mean_difference": -0.215, "mean_absolute_difference_as_percent_of_the_mean_size": 7.4, "mean_absolute_difference_in_changes_between_members_as_percent_of_their_mean_size": 21.7}, "optB88-vdW against rev-vdW-DF2": {"on_each_member's_sign": {"agree": 2, "disagree": 0}, "on_each_pair's_order": {"agree": 1, "disagree": 0}, "mean_difference": -0.365, "mean_absolute_difference_as_percent_of_the_mean_size": 12.6, "mean_absolute_difference_in_changes_between_members_as_percent_of_their_mean_size": 82.6}, "BEEF-vdW against rev-vdW-DF2": {"on_each_member's_sign": {"agree": 2, "disagree": 0}, "on_each_pair's_order": {"agree": 1, "disagree": 0}, "mean_difference": 0.41, "mean_absolute_difference_as_percent_of_the_mean_size": 14.2, "mean_absolute_difference_in_changes_between_members_as_percent_of_their_mean_size": 60.9}}}, {"quantity": "the change of work function, in eV", "methods_and_checks": ["Plane-wave PAW DFT in VASP 6.6.1, at 0 K with no vibrations. rev-vdW-DF2 relaxed the structures, and r²SCAN+rVV10, optB88-vdW and BEEF-vdW are single points on those. These calculations missed our marks against measured monolayers, as their changes of work function are off by 69 to 87%, mostly too negative, and their energies are unchecked. A second, harder search of 55 random layers found a packing over 0.1 eV lower for 3 of them, by up to 0.3 eV (16%). It moved their changes of work function, which depend strongly on the packing, by about 0.14 eV (12%) on average, and by up to 1.6 eV."], "members": [{"member": "R = 1H,1H,2H,2H-perfluorohexyl", "note": "A carboxylate has bent over, and binds through its carbon too, with two single C–O bonds. Its dipole is unlike the upright form's.", "rev-vdW-DF2": 0.43, "r²SCAN+rVV10": 0.37, "optB88-vdW": 0.47, "BEEF-vdW": 0.56}, {"member": "R = 1H,1H,2H,2H-perfluorodecyl", "note": "A carboxylate has bent over, and binds through its carbon too, with two single C–O bonds. Its dipole is unlike the upright form's.", "rev-vdW-DF2": 0.53, "r²SCAN+rVV10": 0.48, "optB88-vdW": 0.57, "BEEF-vdW": 0.67}], "agreement": {"margin": 0.3, "all methods": {"on_each_member's_sign": {"agree": 2, "disagree": 0}, "on_each_pair's_order": {"agree": 0, "disagree": 0, "too_close_to_tell": 1}}, "r²SCAN+rVV10 against rev-vdW-DF2": {"on_each_member's_sign": {"agree": 2, "disagree": 0}, "on_each_pair's_order": {"agree": 0, "disagree": 0, "too_close_to_tell": 1}, "mean_difference": -0.055, "mean_absolute_difference_as_percent_of_the_mean_size": 11.5, "mean_absolute_difference_in_changes_between_members_as_percent_of_their_mean_size": null}, "optB88-vdW against rev-vdW-DF2": {"on_each_member's_sign": {"agree": 2, "disagree": 0}, "on_each_pair's_order": {"agree": 0, "disagree": 0, "too_close_to_tell": 1}, "mean_difference": 0.04, "mean_absolute_difference_as_percent_of_the_mean_size": 8.3, "mean_absolute_difference_in_changes_between_members_as_percent_of_their_mean_size": null}, "BEEF-vdW against rev-vdW-DF2": {"on_each_member's_sign": {"agree": 2, "disagree": 0}, "on_each_pair's_order": {"agree": 0, "disagree": 0, "too_close_to_tell": 1}, "mean_difference": 0.135, "mean_absolute_difference_as_percent_of_the_mean_size": 28.1, "mean_absolute_difference_in_changes_between_members_as_percent_of_their_mean_size": null}}}]}